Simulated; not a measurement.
{"formula": "CaHf2N3", "space_group": "Immm", "property": "orbital make-up of the electronic states", "method": {"name": "r²SCAN, with Löwdin's projections of the states", "program": "our DFT code", "known_error": "In our tests on 61 crystals, our DFT code and VASP agreed within 0.05 eV on a centre and 1 point on a share nine times in ten, but another choice of orbitals often changes a share by 10 to 60% of itself, and typically moves a centre by 0.1 eV, or by 0.3 for an early metal's d and 0.7 for a metal's p."}, "notes": ["Our DFT code projects the states on free atoms' orbitals, made orthogonal by Löwdin's method, and our own script averages over energy, so counts and shares are approximate.", "A shell's centre is the mean energy of the middle 80% of its filled states, over all its element's atoms, and its marks are the means around their 10% and 90% points. Its count includes its share of the bonds, so a formally empty shell has one too.", "What a shell has below the lowest energy that is counted, as in the 2s bands of N, O and F, is left out, so its count can be short.", "Energies are from the Fermi level, and states are counted down to −12 eV. A shell may have gaps between its marks, so its centre is a mean and needn't be a level. Weight in a distant band can pull a mark far out, and the centre too.", "Densities of states are of both spins, and are converged to about 5%, except beside narrow peaks and in dips. Those at the Fermi level are averaged over about 0.1 eV, so beside a steep edge they take in its tail.", "The rest of the states lies in shells that aren't named, such as most elements' outer s, or in no orbital, as between the atoms. Most metals' empty p shells aren't projected on, so their neighbours' counts and shares take in part of that weight.", "The empty d shell of Ca is projected on for the shares, and not for the counts.", "The d shell of Ca is wide enough to take in part of the neighbours' states, so its weight at the Fermi level can be too high.", "These states are calculated without spin–orbit coupling, which would split Hf 5d."], "values": {"filled_shells": {"Hf 5d": {"electrons_per_atom": 2.3, "centre_eV": -4.56, "lower_mark_eV": -6.5, "upper_mark_eV": -0.7}, "N 2p": {"electrons_per_atom": 4.2, "centre_eV": -4.58, "lower_mark_eV": -6.3, "upper_mark_eV": -2.8}}, "states_at_the_fermi_level_per_eV_per_atom": 0.32, "mean_states_per_eV_per_atom_in_ranges_from_the_fermi_level": {"−1.5 to 0 eV": 0.11, "−0.3 to 0 eV": 0.36, "0 to 0.3 eV": 0.22, "0 to 1.5 eV": 0.31}, "shares_at_the_fermi_level_percent": {"Hf 5d": 61, "Ca 3d": 24, "N 2p": 8, "the rest": 7}, "states_at_the_fermi_level_per_eV_per_atom_of_its_element": {"Ca 3d": 0.46, "Hf 5d": 0.59, "N 2p": 0.052}}, "structure": {"cell": {"a": 3.475, "b": 4.405, "c": 11.01}, "sites": [["Ca", "2a", 0, 0, 0], ["Hf", "4i", 0, 0, 0.3143], ["N", "2c", 0.5, 0.5, 0], ["N", "4j", 0.5, 0, 0.1999]], "relaxed_in": "r²SCAN", "starting_structure": "a guess, made by putting other elements into a known structure and scaling its cell"}, "ground_state": {"method": "r²SCAN", "program": "our DFT code", "energy_above_hull_meV_per_atom": 197, "magnetic_order": "none"}, "notes_on_the_results": {"notes": ["Within 1.5 eV of the Fermi level the density of states, per eV and atom and averaged over about 0.1 eV, is highest (0.50) at the upper end of that range. Unaveraged, it is under 0.002, as in a gap or a very light band, from about −1.82 to −1.07 eV.", "The remaining notes are on the crystal's structure and ground state.", "The crystal lies 197 meV per atom above another structure of this formula, one from our own calculations in space group P-3m1."]}, "run_times": {"this_property": ["Our DFT code, r²SCAN single point with density of states, 2 runs (6 atoms, 11×11×11 k-mesh, 20×20×20 k-mesh for the density of states): 16 to 31 s each on 16 vCPUs.", "Of these, the runs added for the analysis of the shells (methods run: r²SCAN) used 8.3 vCPU-minutes.", "Of these, the runs added for the analysis of the Fermi level (methods run: r²SCAN) used 4.3 vCPU-minutes.", "A calculation may also rest on runs that weren't added for it."]}}